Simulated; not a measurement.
{"material": "amorphous Si₅₂Y₂₅Sr₂₃ oxynitride with 5% N", "family": "silicate, aluminate and oxynitride glasses", "design": {"Al": 0, "Mg": 0, "Sr": 23, "La": 0, "Y": 25, "Sc": 0, "Ta": 0, "Ti": 0, "nitrogen": 5}, "nominal_atomic_percent": {"Si": 19.96, "Y": 9.6, "Sr": 8.83, "O": 58.53, "N": 3.08}, "method": "One small cell of this glass, which a learned potential quenched from the melt. r²SCAN in the DFT code relaxed the atoms without spin, in a cell whose volume the potential had set, and HSE06 was run on the result. A gap lies between a cell's highest filled and lowest empty levels at Γ, so tail and defect states count. The formation energy is from the elements' crystals and O₂ and N₂ molecules, with no correction. The quench is many orders of magnitude faster than any real melt's, and the glass has no hydrogen or pores, so a deposited film may be denser or lighter. This composition may crystallise, unmix or lose nitrogen when it is really melted.", "check_against_measurements": "None of these values has been checked against measurements.", "atoms_in_the_cell": {"N": 3, "O": 45, "Si": 16, "Sr": 7, "Y": 7}, "shows_crystalline_order": false, "formation_energy_ev_per_atom": -3.141, "r2scan_gap_ev": 3.868, "hse06_gap_ev": 4.814, "relaxation": {"converged": true, "steps": 9, "energy_change_ev": -0.118, "largest_force_left_ev_per_angstrom": 0.046}, "structure_from_the_learned_potential": {"cubic_cell_side_angstrom": 10.378, "positions_angstrom": {"N": [[8.186, 10.08, 9.903], [6.423, 8.048, 4.057], [10.107, 3.849, 0.644]], "O": [[7.8, 3.393, 3.773], [9.188, 3.388, 8.447], [8.721, 7.854, 8.484], [8.172, 6.02, 3.998], [1.858, 2.555, 2.1], [6.414, 0.342, 4.573], [6.658, 6.578, 1.717], [8.786, 1.323, 2.751], [0.328, 1.596, 9.62], [4.22, 5.584, 4.199], [1.331, 6.478, 9.78], [4.507, 3.41, 0.087], [1.318, 0.996, 7.116], [1.715, 7.993, 1.48], [1.531, 8.824, 6.097], [9.805, 6.78, 1.406], [1.028, 0.119, 3.319], [1.331, 3.773, 8.621], [4.471, 7.9, 1.955], [4.062, 9.326, 4.753], [3.231, 0.313, 1.81], [3.126, 3.663, 5.772], [4.93, 5.368, 6.693], [7.378, 3.598, 6.585], [2.303, 6.038, 6.07], [6.646, 3.033, 9.001], [5.228, 2.944, 4.287], [0.35, 9.499, 8.926], [6.169, 1.265, 0.588], [10.009, 6.021, 7.039], [10.265, 3.768, 3.269], [6.741, 3.65, 1.337], [5.728, 9.249, 6.613], [7.666, 7.044, 6.217], [9.174, 8.569, 4.391], [9.716, 2.011, 5.16], [3.335, 8.221, 8.356], [5.462, 9.322, 9.821], [1.665, 5.286, 1.845], [2.937, 1.575, 4.229], [8.911, 10.142, 7.172], [4.391, 1.544, 6.496], [6.767, 9.376, 1.735], [2.723, 0.437, 9.143], [7.637, 5.545, 8.349]], "Si": [[9.052, 9.472, 8.64], [3.979, 2.37, 5.148], [2.249, 1.082, 2.807], [3.652, 5.27, 5.688], [0.836, 3.806, 1.885], [6.052, 7.954, 2.335], [7.98, 7.514, 4.609], [6.68, 10.057, 0.187], [7.715, 3.915, 8.11], [6.007, 2.876, 0.14], [1.162, 0.576, 8.684], [0.095, 3.239, 9.509], [9.204, 2.546, 3.737], [0.976, 6.623, 0.948], [8.614, 6.603, 7.493], [5.659, 9.323, 4.965]], "Sr": [[6.925, 1.089, 6.884], [9.634, 9.434, 1.828], [5.634, 7.414, 8.126], [2.472, 7.88, 3.853], [3.458, 2.854, 8.424], [0.543, 3.854, 6.314], [4.334, 5.242, 1.786]], "Y": [[1.455, 7.231, 7.751], [8.396, 5.165, 1.931], [0.011, 10.249, 5.443], [6.578, 1.673, 2.895], [3.356, 9.143, 0.286], [6.506, 4.792, 4.995], [3.348, 9.86, 6.846]]}}, "structure_relaxed_by_dft": {"cubic_cell_side_angstrom": 10.378, "positions_angstrom": {"N": [[8.154, 9.954, 9.896], [6.389, 8.02, 4.055], [10.121, 3.909, 0.638]], "O": [[7.777, 3.4, 3.777], [9.239, 3.393, 8.439], [9.007, 7.819, 8.402], [8.173, 6.028, 3.985], [1.886, 2.614, 2.108], [6.344, 0.317, 4.52], [6.633, 6.564, 1.702], [8.751, 1.349, 2.722], [0.427, 1.686, 9.634], [4.263, 5.585, 4.229], [1.443, 6.616, 9.885], [4.522, 3.39, 0.054], [1.284, 1.046, 7.102], [1.611, 8.059, 1.632], [1.514, 8.806, 6.144], [9.754, 6.791, 1.386], [0.965, 0.249, 3.349], [1.367, 3.89, 8.613], [4.429, 7.845, 1.953], [4.025, 9.27, 4.77], [3.127, 0.307, 1.747], [3.112, 3.636, 5.725], [4.923, 5.302, 6.719], [7.402, 3.636, 6.61], [2.337, 6.041, 6.071], [6.704, 3.085, 9.031], [5.258, 2.961, 4.301], [0.375, 9.578, 8.961], [6.186, 1.25, 0.546], [10.007, 5.922, 6.932], [10.245, 3.748, 3.271], [6.724, 3.632, 1.36], [5.743, 9.248, 6.602], [7.654, 7.036, 6.228], [9.133, 8.592, 4.409], [9.614, 1.998, 5.178], [3.334, 8.157, 8.312], [5.397, 9.291, 9.845], [1.634, 5.334, 1.927], [3.034, 1.522, 4.175], [8.913, 10.149, 7.183], [4.407, 1.54, 6.482], [6.708, 9.365, 1.744], [2.739, 0.407, 9.082], [7.702, 5.576, 8.38]], "Si": [[9.095, 9.461, 8.634], [4.006, 2.354, 5.136], [2.23, 1.109, 2.793], [3.661, 5.233, 5.697], [0.831, 3.836, 1.902], [6.008, 7.928, 2.334], [7.96, 7.514, 4.608], [6.646, 10.004, 0.179], [7.764, 3.947, 8.129], [6.023, 2.864, 0.133], [1.182, 0.631, 8.675], [0.149, 3.313, 9.507], [9.171, 2.541, 3.737], [0.953, 6.686, 1.025], [8.671, 6.574, 7.444], [5.62, 9.3, 4.963]], "Sr": [[6.974, 1.118, 6.75], [9.627, 9.443, 1.869], [5.609, 7.418, 8.125], [2.487, 7.753, 3.922], [3.47, 2.887, 8.384], [0.556, 3.774, 6.285], [4.327, 5.174, 1.803]], "Y": [[1.43, 7.199, 7.769], [8.376, 5.177, 1.919], [0.017, 10.242, 5.466], [6.572, 1.662, 2.869], [3.269, 9.092, 0.281], [6.502, 4.807, 5.011], [3.334, 9.842, 6.87]]}}, "run_times": ["a learned potential's quench at 7 K/ps in LAMMPS, 4 melts to a run, 4 runs (399 to 401 atoms): 2,918 to 4,531 s each on 4 vCPUs (AMD EPYC, Intel Xeon).", "a learned potential's quench of 6 small cells in LAMMPS (81 atoms): 223 s on 4 vCPUs (Intel Xeon).", "r²SCAN relaxation, 6 runs (78 to 81 atoms): 24 to 45 s each on 16 vCPUs (AMD EPYC, Intel Xeon).", "r²SCAN single point, 6 runs (78 to 81 atoms): 6 to 19 s each on 16 vCPUs (AMD EPYC, Intel Xeon).", "HSE06 single point, 6 runs (78 to 81 atoms): 13 to 42 s each on 16 vCPUs (AMD EPYC, Intel Xeon)."]}